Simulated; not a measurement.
{"formula": "K2FeVS4", "space_group": "Fddd", "property": "effective masses", "method": {"name": "r²SCAN+rVV10 without spin–orbit coupling or phonons, as the bare bands' conductivity masses, averaged over each edge's carriers at 300 K", "program": "The DFT code and BoltzTraP2 26.3.1", "known_error": "We have no test on magnets or on bands as narrow as its holes', whose masses depend strongly on the functional, and whose real carriers often hop as small polarons."}, "notes": ["A carrier's mass is the harmonic mean over directions.", "The distance to the next band is the least at one k-point, among the states within 0.1 eV of the edge.", "The moments are held in their order, which a real crystal may have lost at 300 K. Another order, even of nearly the same energy, can halve or double a heavy mass.", "Values are capped at 50 mₑ. A heavier mass is only rough, and the interpolation's noise can make it far too light.", "The remaining notes are on the crystal's structure and ground state.", "r²SCAN's large moments can open a gap in a chalcogenide or pnictide of Fe, Co or Ni that is really a metal, as FeSe is, though a real gap may also be over twice as wide.", "r²SCAN+rVV10 can choose the wrong magnetic order, or give one to a crystal that really has none."], "caution": "Some of these results are doubtful; see the notes after them.", "values": {"electron_mass_mₑ": 1.9, "electron_masses_by_direction_mₑ": {"along a": 0.64, "along c": "over 50", "along b": "over 50"}, "electron_density_of_states_mass_mₑ": 6.3, "effective_density_of_conduction_states_at_300_K_per_cm3": 3.9e+20, "distance_to_the_next_conduction_band_of_its_spin_eV": 0.0, "hole_mass_mₑ": 12, "hole_masses_by_direction_mₑ": {"along a": 4.0, "along c": "over 50", "along b": "over 50"}, "hole_density_of_states_mass_mₑ": 16, "effective_density_of_valence_states_at_300_K_per_cm3": 1.6e+21, "distance_to_the_next_valence_band_of_its_spin_eV": 0.0}, "structure": {"origin_choice": 2, "cell": {"a": 5.418, "b": 12.761, "c": 22.595}, "sites": [["K", "16g", 0.125, 0.125, 0.4471], ["Fe", "8a", 0.125, 0.125, 0.125], ["V", "8b", 0.125, 0.125, 0.625], ["S", "32h", 0.1141, 0.2756, 0.9297]], "relaxed_in": "r²SCAN+rVV10", "starting_structure": "a guess, made by putting other elements into a structure that a learned potential had relaxed, and scaling its cell"}, "ground_state": {"method": "r²SCAN+rVV10", "program": "dft", "energy_above_hull_meV_per_atom": 0, "magnetic_order": "antiferromagnetic"}, "notes_on_the_results": {"notes": ["Electrons: 0.64 mₑ along a, 200 along c and 430 along b, with a harmonic mean of 1.90. Their density-of-states mass, with all bands and valleys, is 6.25 mₑ. At the edge's own wavevector, the next band of its spin lies 0.02 eV higher. Among the states within 0.1 eV of the edge, that vertical distance falls to zero.", "Holes: 3.96 mₑ along a, 280 along c and 2600 along b, with a harmonic mean of 11.7. Their density-of-states mass, with all bands and valleys, is 16.2 mₑ. At the edge's own wavevector, the next band of its spin lies 0.02 eV lower. Among the states within 0.1 eV of the edge, that vertical distance falls to zero.", "The gap of these bands, 0.91 eV, is well under HSE06's, 2.01, but HSE06 can overstate the gaps of such compounds, so either may be the nearer.", "The magnetic cell is twice as large as the crystal's primitive cell. That folds the bands, so the next band can be the same one, brought from another wavevector."]}, "run_times": {"this_property": ["r²SCAN+rVV10 single point with band energies, 7 runs (32 atoms, 80 k-points, spin-polarised): from 58 s (bands at 5 k-points) to 5.5 min (bands at 320 k-points) on 16 vCPUs (Intel Xeon), summing to 20 min.", "BoltzTraP2, band interpolation and Boltzmann transport (32 atoms, 20 bands, 462 irreducible k-points): 16 s on 4 vCPUs (AMD EPYC).", "Together these used 5.4 vCPU-hours."]}}